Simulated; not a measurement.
{"formula": "Ir3Si7", "space_group": "Im-3m", "property": "surface energy and band edges", "of": {"face": "(1 1 1)", "terminations": ["2 Si, with Ir3Si3 at 0.80 Å beneath it as cut", "Ir3Si3, with 6 Si at 0.41 Å beneath it as cut"]}, "method": {"name": "r²SCAN on a slab", "program": "dft"}, "notes": ["The cut breaks 17.2 Ir–Si (2.46 to 2.50 Å), 2.5 Ir–Ir (2.71 Å) and 0.8 Si–Si (2.37 Å) bonds per nm², besides 7.4 Si–Si (2.83 Å) contacts, for the two new faces together.", "The slab's two sides differ, so its energy and stress are their means, and any pair of numbers is in the order of the terminations.", "The slab is bare and stoichiometric. A learned potential (PET-OMat) chose its cut.", "The values leave out spin–orbit coupling.", "The remaining notes are on the crystal's structure and ground state.", "In an intermetallic compound, boride, carbide or silicide of a transition metal, the gap in r²SCAN can be too wide as well as too narrow."], "caution": "Some of these results are doubtful; see the notes after them.", "values": {"mean_surface_energy_J_per_m2": null, "ionisation_energy_eV": null, "electron_affinity_eV": null}, "structure": {"cell": {"a": 8.39}, "sites": [["Ir", "12e", 0.3385, 0, 0], ["Si", "12d", 0.25, 0, 0.5], ["Si", "16f", 0.1684, 0.1684, 0.1684]], "relaxed_in": "r²SCAN", "starting_structure": "a guess, made by putting other elements into another crystal's structure, and relaxing or resizing it with learned potentials", "slab": {"atoms": 160, "thickness_A": 19.4, "surface_cell": {"a": 11.86, "b": 11.86, "gamma": 60.0}}}, "ground_state": {"method": "r²SCAN", "program": "dft", "energy_above_hull_meV_per_atom": 60, "magnetic_order": "none"}, "notes_on_the_results": {"notes": ["As cut, the slab has an electric field inside, from a polar cut or from charge that passes between its sides, and it wasn't relaxed. Another termination of this face needn't have one. Such a field tilts a slab's levels, and makes its energy depend on its thickness. So its figures are unreliable, and none is given as a value."], "on_the_method": {"known_error": "None applies, since it gives no value."}}, "run_times": {"this_property": ["The learned potential PET-OMat, first guess at the structure, which DFT may not use (20 atoms): 7 s on 4 vCPUs (AMD EPYC).", "The learned potential PET-OMat, screening and relaxations of candidate slabs, 3 runs (at most 128 atoms): from 1.8 min (1 face) to 5.0 min (7 faces) on 16 vCPUs (AMD EPYC), summing to 9.2 min.", "r²SCAN single point, 24 runs: from 11 s (100 atoms, 4 k-points, cell with vacuum) to 6.0 min (100 atoms, 40 k-points, cell with vacuum) on 16 vCPUs, summing to 47 min.", "r²SCAN single point, 4 runs: from 26 s (20 atoms, 96 k-points) to 48 s (40 atoms, 9 k-points, cell with vacuum) on 4 vCPUs (Intel Xeon), summing to 2.5 min.", "r²SCAN relaxation in a fixed cell, 15 runs (cell with vacuum): from 16 s (40 atoms, 16 k-points, 6 steps) to 4.7 min (100 atoms, 20 k-points, 8 steps) on 16 vCPUs, summing to 25 min.", "HSE06 single point with band energies (20 atoms, 4×4×4 k-mesh, bands at 2 k-points): 42 s on 16 vCPUs (AMD EPYC).", "r²SCAN single point with band energies (20 atoms, 4×4×4 k-mesh, bands at 1 k-point): 9 s on 4 vCPUs (Intel Xeon).", "HSE06 single point, 5 runs (cell with vacuum): from 93 s (60 atoms, 6 k-points) to 6.6 min (80 atoms, 6 k-points) on 16 vCPUs, summing to 17 min.", "Together these used 27 vCPU-hours.", "These runs were for 6 cuts of its faces together."]}}